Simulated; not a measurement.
{"formula": "Y3AgSiS7", "space_group": "P6_3", "property": "effective masses", "method": {"name": "r²SCAN without spin–orbit coupling or phonons, as the bare bands' conductivity masses, averaged over each edge's carriers at 300 K", "program": "The DFT code and BoltzTraP2 26.3.1", "known_error": "In our tests against HSE06 with spin–orbit coupling, r²SCAN's mean masses were 8% off for the electrons of 12 semiconductors and 13% off for the holes of nine, which were mostly too light."}, "notes": ["A carrier's mass is the harmonic mean over directions.", "The distance to the next band is the least at one k-point, among the states within 0.1 eV of the edge.", "Coordinates of k are in the reciprocal axes of the conventional cell.", "The remaining notes are on the crystal's structure and ground state.", "r²SCAN puts Cu's and Ag's filled d levels too high, so such a compound's gap is typically 0.6 to 1.1 eV too narrow, and can close."], "values": {"electron_mass_mₑ": 1.0, "electron_masses_by_direction_mₑ": {"in the ab plane": 1.4, "along c": 0.7}, "electron_density_of_states_mass_mₑ": 1.6, "effective_density_of_conduction_states_at_300_K_per_cm3": 5.1e+19, "conduction_bottom_at": "K", "distance_to_the_next_conduction_band_eV": 0.46, "hole_mass_mₑ": 1.2, "hole_masses_by_direction_mₑ": {"in the ab plane": 0.89, "along c": 3.3}, "hole_density_of_states_mass_mₑ": 1.9, "effective_density_of_valence_states_at_300_K_per_cm3": 6.7e+19, "valence_top_at": "near k = (0, 0, 0.29)", "distance_to_the_next_valence_band_eV": 0.0}, "structure": {"cell": {"a": 10.05, "c": 5.665}, "sites": [["Ag", "2a", 0, 0, 0], ["Y", "6c", 0.1284, 0.361, 0.431], ["Si", "2b", "1/3", "2/3", 0.8389], ["S", "2b", "1/3", "2/3", 0.2097], ["S", "6c", 0.0994, 0.2731, 0.9568], ["S", "6c", 0.1106, 0.5865, 0.689]], "relaxed_in": "r²SCAN", "starting_structure": "a guess, made by putting other elements into another crystal's structure, and relaxing or resizing it with learned potentials"}, "ground_state": {"method": "r²SCAN", "program": "dft", "energy_above_hull_meV_per_atom": 11, "magnetic_order": "none"}, "run_times": {"this_property": ["r²SCAN single point with band energies, 5 runs (24 atoms, 36 k-points): from 11 s (bands at 20 k-points) to 93 s (bands at 320 k-points) on 16 vCPUs (AMD EPYC), summing to 4.5 min.", "r²SCAN single point with band energies (24 atoms, 36 k-points, bands at 12 k-points): 31 s on 4 vCPUs (AMD EPYC).", "BoltzTraP2, band interpolation and Boltzmann transport (24 atoms, 5 bands, 228 irreducible k-points): 11 s on 4 vCPUs (AMD EPYC).", "Together these used 76 vCPU-minutes."]}}